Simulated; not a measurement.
{"formula": "La3Hf", "space_group": "I4/mmm", "property": "plasma frequency and Fermi velocity", "method": {"name": "r²SCAN", "program": "The DFT code and BoltzTraP2 26.3.1", "known_error": "In our tests on 28 metals, its plasma frequencies missed the measured ones by 13% in the median and were mostly too high, most of all in the magnets Fe and FeSn, at 1.7 and 2.6 times the measured."}, "notes": ["BoltzTraP2 interpolated the bands from 380 irreducible k-points. The sums over the Fermi surface are at 300 K, without spin–orbit coupling. The plasma frequency is Drude's, unscreened. All electrons are taken to have one mean free path λ, which isn't calculated. Correlations that make electrons heavier are left out."], "values": {"plasma_frequency_eV": 3.99, "rms_fermi_velocity_1e5_m_per_s": 4.05, "resistivity_times_mean_free_path_1e-16_ohm_m2": 13.1, "lowest_plasma_frequency_eV": 3.99, "highest_plasma_frequency_eV": 4.0, "resistivity_times_mean_free_path_along_best_axis_1e-16_ohm_m2": 13.0, "resistivity_times_mean_free_path_along_worst_axis_1e-16_ohm_m2": 13.4}, "structure": {"cell": {"a": 4.993, "c": 10.194}, "sites": [["Hf", "2a", 0, 0, 0], ["La", "2b", 0, 0, 0.5], ["La", "4d", 0, 0.5, 0.25]], "relaxed_in": "r²SCAN", "starting_structure": "a guess, made by putting other elements into a known structure and scaling its cell"}, "ground_state": {"method": "r²SCAN", "program": "dft", "energy_above_hull_meV_per_atom": 212, "magnetic_order": "none"}, "notes_on_the_results": {"notes": ["The plasma frequency is 3.99 eV in the ab plane and 4.00 along c, with a root mean square of 3.99. On their own k-mesh, these sums have 1.18 states per eV and atom at the Fermi level.", "The resistivity times λ is 13.0 × 10⁻¹⁶ Ω m² in the ab plane and 13.4 along c, with a harmonic mean of 13.1."]}, "run_times": {"this_property": ["r²SCAN single point with band energies, 5 runs (4 atoms, 400 k-points): from 13 s (bands at 66 k-points) to 30 s (bands at 320 k-points) on 4 vCPUs (AMD EPYC), summing to 1.7 min.", "BoltzTraP2, band interpolation and Boltzmann transport, 3 runs (4 atoms, 6 bands): from 3 s (153 irreducible k-points) to 6 s (380 irreducible k-points) on 4 vCPUs (AMD EPYC), summing to 13 s.", "Together these used 7.8 vCPU-minutes."]}}